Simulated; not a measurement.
{"material": "Pnnm RuAs₂(101) on P4₂/mnm TiO₂(110)", "family": "junctions of semiconductors and insulators", "design": {"substrate": "TiO2", "film": "RuAs2", "fit": 1}, "method": "One abrupt interface between two stoichiometric slabs in vacuum, at 0 K, with the film strained to the substrate. Indices are on the axes of each space group's standard setting. Each crystal was relaxed beforehand in r²SCAN+rVV10 in VASP. The learned potential PET-MAD ranked its faces and endings, and with D3 chose the arrangement, and but for magnetic metals and some other magnets set the film's thinning and inner displacements and each slab's far face, which DFT holds as they are. r²SCAN+rVV10 in our DFT code (PAW, 480 eV, dipole correction) relaxed up to 6 Å on each side of the interface, and the same atoms of each slab alone, for up to three pairs of endings. The values are those of the pair with the highest work of separation less the cost of its two cuts, which is the potential's less what the bare slabs gain in DFT. Band edges are those of the unstrained bulk crystals in HSE06, plus any spin–orbit shift from r²SCAN in VASP, lined up by the atoms' potentials in each slab's middle, and followed to the interface along any field there.", "check_against_measurements": {"summary": "The valence offsets were compared with published measurements on 103 pairs, whatever face was measured, and the conduction offsets on 40, many of them derived from measured gaps. They were 0.91 and 0.93 eV off (root mean square). Half of the valence offsets were within 0.38 eV, but 19 missed by over 1 eV, and the worst by 3.9 eV. Sorted afterwards, those with a face that is said to be made neutral by a partly filled plane, or with a warning of a field, did no better than predicting no change, and those with a gap of over 6 eV were about 1.2 eV off. The work and the dipole are unchecked. About a fifth of the library was added after this comparison: most of its magnets, ordered alloys and semimetals, every crystal of over 24 atoms, and those with Pr, Nd or a noble gas.", "properties": {"valence offset": {"bar": "missed, with a mean error in a change of 0.92 eV, against a bar of 0.35 and 1.76 for predicting no change", "least_change_taken_as_resolved": "0.95 eV"}, "conduction offset": {"bar": "missed, with a mean error in a change of 0.70 eV, against a bar of 0.35 and 1.42 for predicting no change", "least_change_taken_as_resolved": "0.95 eV"}}}, "warnings": ["Nothing tests how far the two crystals would react in time, or whether this interface could be grown. Other faces, endings or oxygen contents can give very different values."], "caution": "Some of these results are doubtful; see the notes after them.", "substrate": {"formula": "TiO2", "space_group": "P4_2/mnm", "lattice_lengths_A": [4.587, 4.587, 2.957], "face": "(110)", "cells_in_the_ending": 1, "outer_planes_before_relaxing": "O, Ti₂O₂ at 1.3 Å, O at 2.5 Å", "on_the_relaxed_bare_face": "each element's outermost atom lies at a depth of 0.0 Å for O and 1.1 Å for Ti", "hse06_gap_eV": 3.37, "r2scan_rvv10_gap_without_spin_orbit_coupling_eV": 2.21, "spin_orbit_coupling_included": false, "bare_ionisation_energy_eV": 8.07, "bare_electron_affinity_eV": 4.7}, "film": {"formula": "RuAs2", "space_group": "Pnnm", "lattice_lengths_A": [5.427, 6.193, 2.992], "face": "(101)", "cells_in_the_ending": 1, "outer_planes_before_relaxing": "As₂, Ru₂ at 0.4 Å, As₂ at 0.9 Å, As₂ at 2.6 Å", "on_the_relaxed_bare_face": "each element's outermost atom lies at a depth of 0.0 Å for As and 0.5 Å for Ru", "note": "The lattice lengths are the unstrained crystal's, and the bare levels the strained film's.", "hse06_gap_eV": 1.0, "r2scan_rvv10_gap_without_spin_orbit_coupling_eV": 0.62, "spin_orbit_coupling_included": true, "bare_ionisation_energy_eV": 5.38, "bare_electron_affinity_eV": 4.38}, "fit": "1 cell of RuAs₂(101) on 2 of TiO₂(110), with [010] along [001], in 38.4 Å² and 126 atoms; the film is strained by +4.7% and −4.5% in the plane and −0.1% along its normal", "values": {"valence_offset_eV": 2.58, "conduction_offset_eV": 0.2, "work_of_separation_J_per_m2": 0.95, "shortest_distance_across_A": 1.88, "interface_dipole_eV": -0.12, "alignment": "staggered (type II), with the lower conduction edge in TiO₂ and the higher valence edge in RuAs₂"}, "standard_errors": {}, "definitions": {"valence_offset_eV": "The film's valence edge less the substrate's.", "conduction_offset_eV": "The film's conduction edge less the substrate's.", "work_of_separation_J_per_m2": "The energy to part the interface into two relaxed slabs, with the film still strained.", "shortest_distance_across_A": "The shortest distance between an atom of the substrate and one of the film.", "interface_dipole_eV": "How far joining raises the film's levels against the substrate's, from where a common vacuum level puts them."}, "search": ["the learned potential PET-MAD, with D3's dispersion, relaxed 32 placings, and has a work of separation of 1.20 J/m² for this one", "TiO₂ ends, before relaxing and in one cell of its face, in O, Ti₂O₂ at 1.3 Å, O at 2.5 Å", "RuAs₂ ends, before relaxing and in one cell of its face, in As₂, Ru₂ at 0.4 Å, As₂ at 0.9 Å, As₂ at 2.6 Å"], "other_endings": [], "bonding": "shortest distance across 1.88 Å (As–O, the film's atom first); contacts within 1.17 times their covalent radii and 0.7 Å of both atoms' shortest: As–O 2.6 per nm² at 1.88 Å, Ru–O 2.6 per nm² at 2.17 Å, As–Ti 2.6 per nm² at 2.77 Å", "structure": {"cell_A": [[5.915, 0.0, 0.0], [0.0, 6.488, 0.0], [0.0, 0.0, 56.0]], "symbols": "O Ti Ti O O O O Ti Ti O O O O Ti Ti O O O O Ti Ti O O O O Ti Ti O O O O Ti Ti O O O O Ti Ti O O O O Ti Ti O O O O Ti Ti O O O O Ti Ti O O O O Ti Ti O O O O Ti Ti O O O As As Ru Ru As As As As Ru Ru As As As As Ru Ru As As As As Ru Ru As As As As Ru Ru As As As As Ru Ru As As As As Ru Ru As As As As Ru Ru As As As As Ru Ru As As", "substrate_atoms": 72, "positions_from_the_learned_potential_A": [[0.01, 6.48, 6.97], [0.0, 3.24, 8.42], [1.5, 0.0, 8.03], [1.48, 2.03, 8.09], [1.48, 4.46, 8.1], [0.0, 0.0, 9.51], [0.0, 3.24, 10.22], [0.01, 6.49, 11.36], [1.48, 3.24, 11.58], [1.48, 5.19, 11.47], [1.48, 1.3, 11.47], [0.0, 3.24, 12.75], [0.0, 0.0, 13.46], [0.0, 3.24, 14.73], [1.48, 0.0, 14.73], [1.48, 1.97, 14.73], [1.48, 4.51, 14.73], [0.0, 0.0, 16.0], [0.0, 3.24, 16.7], [0.0, 0.0, 17.97], [1.48, 3.24, 17.97], [1.48, 5.22, 17.97], [1.48, 1.27, 17.97], [0.0, 3.24, 19.24], [0.0, 0.0, 19.95], [5.9, 3.27, 21.21], [1.48, 0.03, 21.14], [1.49, 1.96, 21.23], [1.48, 4.53, 21.24], [5.9, 0.03, 22.48], [5.89, 3.22, 23.18], [0.02, 0.01, 24.3], [1.5, 3.25, 24.31], [1.44, 5.22, 24.44], [1.48, 1.24, 24.52], [0.07, 3.2, 25.69], [2.97, 6.48, 6.97], [2.96, 3.24, 8.42], [4.45, 0.0, 8.03], [4.44, 2.03, 8.09], [4.44, 4.46, 8.1], [2.96, 0.0, 9.51], [2.96, 3.24, 10.22], [2.97, 6.49, 11.36], [4.44, 3.24, 11.58], [4.44, 5.19, 11.47], [4.44, 1.3, 11.47], [2.96, 3.24, 12.75], [2.96, 0.0, 13.46], [2.96, 3.24, 14.73], [4.44, 0.0, 14.73], [4.44, 1.97, 14.73], [4.44, 4.51, 14.73], [2.96, 0.0, 16.0], [2.96, 3.24, 16.7], [2.96, 0.0, 17.97], [4.44, 3.24, 17.97], [4.44, 5.22, 17.97], [4.44, 1.27, 17.97], [2.96, 3.24, 19.24], [2.96, 0.0, 19.95], [2.95, 3.27, 21.17], [4.42, 0.04, 21.15], [4.43, 1.97, 21.2], [4.44, 4.53, 21.22], [2.97, 6.48, 22.5], [3.01, 3.22, 23.18], [2.98, 6.48, 24.38], [4.39, 3.25, 24.59], [4.47, 5.25, 24.6], [4.42, 1.23, 24.64], [2.93, 3.31, 25.69], [4.99, 5.54, 49.03], [3.59, 2.3, 49.03], [2.86, 4.59, 48.55], [5.71, 1.35, 48.55], [0.62, 3.67, 48.39], [2.04, 0.43, 48.39], [5.0, 0.52, 46.46], [3.57, 3.77, 46.46], [2.8, 6.12, 46.03], [5.78, 2.88, 46.03], [0.62, 5.2, 45.63], [2.03, 1.96, 45.63], [5.0, 1.99, 43.88], [3.57, 5.25, 43.88], [2.8, 1.1, 43.45], [5.76, 4.35, 43.44], [0.61, 0.22, 43.0], [2.04, 3.47, 43.0], [5.0, 3.5, 41.27], [3.57, 0.27, 41.26], [2.8, 2.61, 40.83], [5.76, 5.86, 40.83], [0.61, 1.73, 40.39], [2.04, 4.98, 40.39], [5.0, 5.02, 38.65], [3.57, 1.78, 38.65], [2.8, 4.13, 38.21], [5.76, 0.88, 38.21], [0.61, 3.24, 37.77], [2.04, 0.0, 37.77], [5.0, 0.04, 36.03], [3.57, 3.3, 36.03], [2.8, 5.64, 35.6], [5.76, 2.4, 35.59], [0.61, 4.75, 35.15], [2.04, 1.52, 35.15], [5.0, 1.55, 33.42], [3.57, 4.81, 33.41], [2.8, 0.66, 32.98], [5.76, 3.91, 32.98], [0.61, 6.26, 32.54], [2.04, 3.03, 32.54], [4.99, 3.02, 30.81], [3.56, 6.28, 30.79], [2.8, 2.13, 30.38], [5.75, 5.36, 30.4], [0.61, 1.2, 29.97], [2.03, 4.48, 29.88], [4.95, 4.59, 28.17], [3.56, 1.31, 28.12], [2.76, 3.62, 27.79], [5.79, 0.39, 27.9], [0.53, 2.74, 27.43], [2.05, 6.06, 27.18]], "relaxed_positions_A": [[0.01, 6.48, 6.97], [0.0, 3.24, 8.42], [1.5, 0.0, 8.03], [1.48, 2.03, 8.09], [1.48, 4.46, 8.1], [0.0, 0.0, 9.51], [0.0, 3.24, 10.22], [0.01, 6.49, 11.36], [1.48, 3.24, 11.58], [1.48, 5.19, 11.47], [1.48, 1.3, 11.47], [0.0, 3.24, 12.75], [0.0, 0.0, 13.46], [0.0, 3.24, 14.73], [1.48, 0.0, 14.73], [1.48, 1.97, 14.73], [1.48, 4.51, 14.73], [0.0, 0.0, 16.0], [0.0, 3.24, 16.7], [0.0, 0.0, 17.97], [1.48, 3.24, 17.97], [1.48, 5.22, 17.97], [1.48, 1.27, 17.97], [0.0, 3.24, 19.24], [0.0, 0.0, 19.95], [5.91, 3.23, 21.25], [1.48, -0.01, 21.15], [1.49, 1.96, 21.22], [1.48, 4.52, 21.24], [5.9, 0.02, 22.49], [5.89, 3.21, 23.19], [0.05, -0.01, 24.29], [1.54, 3.22, 24.34], [1.45, 5.2, 24.41], [1.49, 1.23, 24.49], [0.09, 3.19, 25.72], [2.97, 6.48, 6.97], [2.96, 3.24, 8.42], [4.45, 0.0, 8.03], [4.44, 2.03, 8.09], [4.44, 4.46, 8.1], [2.96, 0.0, 9.51], [2.96, 3.24, 10.22], [2.97, 6.49, 11.36], [4.44, 3.24, 11.58], [4.44, 5.19, 11.47], [4.44, 1.3, 11.47], [2.96, 3.24, 12.75], [2.96, 0.0, 13.46], [2.96, 3.24, 14.73], [4.44, 0.0, 14.73], [4.44, 1.97, 14.73], [4.44, 4.51, 14.73], [2.96, 0.0, 16.0], [2.96, 3.24, 16.7], [2.96, 0.0, 17.97], [4.44, 3.24, 17.97], [4.44, 5.22, 17.97], [4.44, 1.27, 17.97], [2.96, 3.24, 19.24], [2.96, 0.0, 19.95], [2.97, 3.23, 21.2], [4.38, -0.01, 21.21], [4.44, 1.96, 21.19], [4.44, 4.52, 21.21], [2.97, 6.48, 22.5], [3.04, 3.19, 23.18], [2.99, 6.44, 24.53], [4.44, 3.22, 24.62], [4.49, 5.22, 24.62], [4.45, 1.21, 24.69], [2.92, 3.3, 25.69], [4.96, 5.63, 49.08], [3.56, 2.39, 49.07], [2.83, 4.69, 48.59], [5.68, 1.45, 48.59], [0.59, 3.77, 48.44], [2.01, 0.53, 48.44], [4.97, 0.62, 46.51], [3.55, 3.87, 46.5], [2.77, 6.22, 46.08], [5.75, 2.97, 46.07], [0.59, 5.3, 45.67], [2.01, 2.06, 45.67], [4.97, 2.09, 43.92], [3.54, 5.35, 43.92], [2.78, 1.2, 43.49], [5.74, 4.45, 43.49], [0.58, 0.32, 43.05], [2.01, 3.57, 43.05], [4.97, 3.6, 41.31], [3.54, 0.37, 41.31], [2.78, 2.71, 40.87], [5.74, 5.96, 40.87], [0.58, 1.83, 40.43], [2.01, 5.08, 40.43], [4.97, 5.11, 38.69], [3.54, 1.88, 38.69], [2.78, 4.22, 38.26], [5.74, 0.98, 38.25], [0.58, 3.34, 37.81], [2.01, 0.1, 37.81], [4.97, 0.14, 36.08], [3.54, 3.39, 36.07], [2.78, 5.74, 35.64], [5.74, 2.49, 35.64], [0.58, 4.85, 35.2], [2.01, 1.61, 35.2], [4.97, 1.65, 33.46], [3.54, 4.91, 33.46], [2.78, 0.76, 33.02], [5.74, 4.01, 33.02], [0.58, 6.36, 32.58], [2.01, 3.13, 32.58], [4.95, 3.13, 30.86], [3.53, 6.36, 30.83], [2.78, 2.23, 30.43], [5.72, 5.46, 30.42], [0.58, 1.32, 30.02], [2.02, 4.59, 29.91], [4.96, 4.67, 28.22], [3.57, 1.38, 28.2], [2.79, 3.69, 27.82], [5.79, 0.5, 27.94], [0.57, 2.85, 27.5], [2.12, 6.14, 27.14]], "largest_force_eV_per_A": 0.032}, "notes_on_the_results": {"warnings": ["The slab of TiO₂ carries a field, by which its levels are put 0.27 eV lower at the interface than in its middle. The values are less sure for that.", "Alone, the slab of RuAs₂ has states deep in its gap, as a face that isn't fully reconstructed does. Its bare levels, the dipole and the work may therefore be far from a real surface's, and so may the line-up where the crystals hardly bond."]}, "run_times": ["structure search with the learned potential PET-MAD and D3 (126 atoms): 240 s on 16 vCPUs (AMD EPYC).", "r²SCAN+rVV10 potentials and edges of a bulk crystal in our DFT code, 2 runs (6 atoms): 4 to 9 s each on 16 vCPUs (AMD EPYC).", "HSE06 band edges of a bulk crystal in our DFT code, 2 runs (6 atoms): 6 to 8 s each on 16 vCPUs (AMD EPYC).", "r²SCAN+rVV10 relaxation of a slab in our DFT code, 3 runs (54 to 126 atoms): 53 to 647 s each on 16 vCPUs (AMD EPYC, Intel Xeon).", "r²SCAN+rVV10 single point of a slab in our DFT code, 3 runs (54 to 126 atoms): 46 to 250 s each on 16 vCPUs (AMD EPYC, Intel Xeon)."]}